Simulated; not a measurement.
{"series": "Selective deposition: Mo(MeCp)(CO)₂(NO) [dicarbonyl(methylcyclopentadienyl)(nitrosyl)molybdenum] on a layer of each inhibitor on amorphous Al₂O₃ with 7.2 OH per nm²", "what_changes": "the inhibitor", "about": "These values are gathered from the members' own records, and the series may have further members that aren't given here. A pair of members is compared in the methods that have both. The methods disagree on it if two put it in opposite orders, each by more than any stated margin, and it's otherwise too close to tell if one is within that margin. Signs are counted likewise. A percentage is null where the mean size is within the margin. Agreement between methods doesn't show that they're right.", "quantities": [{"quantity": "the whole precursor's adsorption energy on the full layer, in eV", "methods_and_checks": ["Plane-wave PAW DFT on slabs in the DFT code. Learned potentials proposed the structures, r²SCAN+rVV10 converged them, and any other method is a single point on those. Energies have no zero-point terms. Each member has the fastest of its searched reactions, by transition-state theory at 250 °C and 10 Pa, so the sort can change along the series. A product can fall back until its by-product leaves, or until a further step uses it up, which is assumed to take a second. An H atom that splits off an arriving molecule on a metal is assumed not to return. The layer is one packing in a small periodic cell, on an ideal slab, and a missing molecule repeats in every cell. A real layer has a range of gaps, and boundaries and dirt, and can spread aside to make room. A co-reactant can also change it, as by hydrolysing a silane's remaining ligands. So these numbers don't say whether a real film grows. No barrier in a layer has been checked against a measurement. Forty cases on layers were searched again, from another seed and with twice the effort. In r²SCAN+rVV10, 76 bound states moved by 0.06 eV on average (5% of the binding), and three were lower by 0.2 to 0.9 eV. 126 reactions' tops moved by 0.15 eV (13% of their mean distance from the gas's level): 12 were lower by 0.2 to 1.3 eV, and 14 higher by 0.2 to 1.0. So the fastest rate at 250 °C moved over a hundredfold on 17 of 75 faces. Both searches share their potentials and their rules for sites, and can miss the same path. These are calculated steps on ideal slabs, and no forecast of whether or where a film grows, even where the methods agree. A rule that we built on such steps called 22 of 50 published cases of selective deposition rightly (44%), where always saying “no selectivity” gets 25."], "members": [{"member": "AcOH [acetic acid]", "r²SCAN+rVV10": -0.7, "rev-vdW-DF2": -0.53, "optB88-vdW": -0.83, "HSE06-D3(BJ)": -0.65, "ωB97M-V": -0.77}, {"member": "Hacac [acetylacetone (enol)]", "r²SCAN+rVV10": -0.64, "rev-vdW-DF2": -0.54, "optB88-vdW": -0.78, "HSE06-D3(BJ)": -0.65}, {"member": "SiMe₂(NMe₂)₂ [bis(dimethylamino)dimethylsilane]", "r²SCAN+rVV10": -0.64, "rev-vdW-DF2": -0.54, "optB88-vdW": -0.84, "HSE06-D3(BJ)": -0.67, "ωB97M-V": -0.71}, {"member": "aniline", "r²SCAN+rVV10": -0.59, "rev-vdW-DF2": -0.53, "optB88-vdW": -0.76, "HSE06-D3(BJ)": -0.64, "ωB97M-V": -0.67}]}, {"quantity": "the energy of the fastest reaction's top on the full layer, from the reactants, in eV", "methods_and_checks": ["Plane-wave PAW DFT on slabs in the DFT code. Learned potentials proposed the structures, r²SCAN+rVV10 converged them, and any other method is a single point on those. Energies have no zero-point terms. Each member has the fastest of its searched reactions, by transition-state theory at 250 °C and 10 Pa, so the sort can change along the series. A product can fall back until its by-product leaves, or until a further step uses it up, which is assumed to take a second. An H atom that splits off an arriving molecule on a metal is assumed not to return. The layer is one packing in a small periodic cell, on an ideal slab, and a missing molecule repeats in every cell. A real layer has a range of gaps, and boundaries and dirt, and can spread aside to make room. A co-reactant can also change it, as by hydrolysing a silane's remaining ligands. So these numbers don't say whether a real film grows. No barrier in a layer has been checked against a measurement. Forty cases on layers were searched again, from another seed and with twice the effort. In r²SCAN+rVV10, 76 bound states moved by 0.06 eV on average (5% of the binding), and three were lower by 0.2 to 0.9 eV. 126 reactions' tops moved by 0.15 eV (13% of their mean distance from the gas's level): 12 were lower by 0.2 to 1.3 eV, and 14 higher by 0.2 to 1.0. So the fastest rate at 250 °C moved over a hundredfold on 17 of 75 faces. Both searches share their potentials and their rules for sites, and can miss the same path. These are calculated steps on ideal slabs, and no forecast of whether or where a film grows, even where the methods agree. A rule that we built on such steps called 22 of 50 published cases of selective deposition rightly (44%), where always saying “no selectivity” gets 25."], "members": [{"member": "AcOH [acetic acid]", "note": "[C₂H₃O₂]* + Mo(MeCp)(CO)₂(NO) → [C₂H₃O₂]Mo(MeCp)(CO)(NO)* + CO, where the inhibitor's group is in square brackets. Its top is a constrained structure, and no saddle.", "r²SCAN+rVV10": 0.95, "rev-vdW-DF2": 1.09, "optB88-vdW": 0.77, "HSE06-D3(BJ)": 1.06, "ωB97M-V": 0.78}, {"member": "Hacac [acetylacetone (enol)]", "note": "[C₅H₇O₂]* + Mo(MeCp)(CO)₂(NO) → [C₅H₇O₂]Mo(MeCp)(CO)(NO)* + CO, where the inhibitor's group is in square brackets.", "r²SCAN+rVV10": 1.07, "rev-vdW-DF2": 1.12, "optB88-vdW": 0.75, "HSE06-D3(BJ)": 1.22}, {"member": "SiMe₂(NMe₂)₂ [bis(dimethylamino)dimethylsilane]", "note": "[C₄H₁₂NSi]* + Mo(MeCp)(CO)₂(NO) → [C₄H₁₂NSi]Mo(MeCp)(CO)(NO)* + CO, where the inhibitor's group is in square brackets.", "r²SCAN+rVV10": 1.34, "rev-vdW-DF2": 1.43, "optB88-vdW": 1.14, "HSE06-D3(BJ)": 1.42, "ωB97M-V": 1.18}, {"member": "aniline", "note": "[C₆H₆N]* + Mo(MeCp)(CO)₂(NO) → [C₆H₆N]Mo(MeCp)(CO)(NO)* + CO, where the inhibitor's group is in square brackets. Its top is a constrained structure, and no saddle.", "r²SCAN+rVV10": 4.19, "rev-vdW-DF2": 4.41, "optB88-vdW": 4.06, "HSE06-D3(BJ)": 4.28, "ωB97M-V": 3.78}]}, {"quantity": "the whole precursor's adsorption energy on the layer with one molecule missing, in eV", "methods_and_checks": ["Plane-wave PAW DFT on slabs in the DFT code. Learned potentials proposed the structures, r²SCAN+rVV10 converged them, and any other method is a single point on those. Energies have no zero-point terms. Each member has the fastest of its searched reactions, by transition-state theory at 250 °C and 10 Pa, so the sort can change along the series. A product can fall back until its by-product leaves, or until a further step uses it up, which is assumed to take a second. An H atom that splits off an arriving molecule on a metal is assumed not to return. The layer is one packing in a small periodic cell, on an ideal slab, and a missing molecule repeats in every cell. A real layer has a range of gaps, and boundaries and dirt, and can spread aside to make room. A co-reactant can also change it, as by hydrolysing a silane's remaining ligands. So these numbers don't say whether a real film grows. No barrier in a layer has been checked against a measurement. Forty cases on layers were searched again, from another seed and with twice the effort. In r²SCAN+rVV10, 76 bound states moved by 0.06 eV on average (5% of the binding), and three were lower by 0.2 to 0.9 eV. 126 reactions' tops moved by 0.15 eV (13% of their mean distance from the gas's level): 12 were lower by 0.2 to 1.3 eV, and 14 higher by 0.2 to 1.0. So the fastest rate at 250 °C moved over a hundredfold on 17 of 75 faces. Both searches share their potentials and their rules for sites, and can miss the same path. These are calculated steps on ideal slabs, and no forecast of whether or where a film grows, even where the methods agree. A rule that we built on such steps called 22 of 50 published cases of selective deposition rightly (44%), where always saying “no selectivity” gets 25."], "members": [{"member": "AcOH [acetic acid]", "r²SCAN+rVV10": -0.89, "rev-vdW-DF2": -0.78, "optB88-vdW": -1.14, "HSE06-D3(BJ)": -0.97, "ωB97M-V": -1.06}, {"member": "Hacac [acetylacetone (enol)]", "r²SCAN+rVV10": -0.67, "rev-vdW-DF2": -0.58, "optB88-vdW": -0.86, "HSE06-D3(BJ)": -0.67, "ωB97M-V": -0.74}, {"member": "SiMe₂(NMe₂)₂ [bis(dimethylamino)dimethylsilane]", "r²SCAN+rVV10": -1.07, "rev-vdW-DF2": -0.88, "optB88-vdW": -1.21, "HSE06-D3(BJ)": -1.09, "ωB97M-V": -1.25}, {"member": "aniline", "r²SCAN+rVV10": -0.64, "rev-vdW-DF2": -0.54, "optB88-vdW": -0.83, "HSE06-D3(BJ)": -0.68, "ωB97M-V": -0.71}]}, {"quantity": "the energy of the fastest reaction's top on the layer with one molecule missing, from the reactants, in eV", "methods_and_checks": ["Plane-wave PAW DFT on slabs in the DFT code. Learned potentials proposed the structures, r²SCAN+rVV10 converged them, and any other method is a single point on those. Energies have no zero-point terms. Each member has the fastest of its searched reactions, by transition-state theory at 250 °C and 10 Pa, so the sort can change along the series. A product can fall back until its by-product leaves, or until a further step uses it up, which is assumed to take a second. An H atom that splits off an arriving molecule on a metal is assumed not to return. The layer is one packing in a small periodic cell, on an ideal slab, and a missing molecule repeats in every cell. A real layer has a range of gaps, and boundaries and dirt, and can spread aside to make room. A co-reactant can also change it, as by hydrolysing a silane's remaining ligands. So these numbers don't say whether a real film grows. No barrier in a layer has been checked against a measurement. Forty cases on layers were searched again, from another seed and with twice the effort. In r²SCAN+rVV10, 76 bound states moved by 0.06 eV on average (5% of the binding), and three were lower by 0.2 to 0.9 eV. 126 reactions' tops moved by 0.15 eV (13% of their mean distance from the gas's level): 12 were lower by 0.2 to 1.3 eV, and 14 higher by 0.2 to 1.0. So the fastest rate at 250 °C moved over a hundredfold on 17 of 75 faces. Both searches share their potentials and their rules for sites, and can miss the same path. These are calculated steps on ideal slabs, and no forecast of whether or where a film grows, even where the methods agree. A rule that we built on such steps called 22 of 50 published cases of selective deposition rightly (44%), where always saying “no selectivity” gets 25."], "members": [{"member": "AcOH [acetic acid]", "note": "[C₂H₃O₂]* + Mo(MeCp)(CO)₂(NO) → [C₂H₃O₂]Mo(MeCp)(CO)(NO)* + CO, where the inhibitor's group is in square brackets.", "r²SCAN+rVV10": 0.98, "rev-vdW-DF2": 1.11, "optB88-vdW": 0.74, "HSE06-D3(BJ)": 1.07, "ωB97M-V": 0.89}, {"member": "Hacac [acetylacetone (enol)]", "note": "O–H* + Mo(MeCp)(CO)₂(NO) → O–Mo(CO)₂(NO)* + MeCpH. Somewhere on its path other bonds changed too, or an inhibitor was pushed up.", "r²SCAN+rVV10": 1.15, "rev-vdW-DF2": 1.45, "optB88-vdW": 0.96, "HSE06-D3(BJ)": 1.41, "ωB97M-V": 1.35}, {"member": "SiMe₂(NMe₂)₂ [bis(dimethylamino)dimethylsilane]", "note": "Mo(MeCp)(CO)₂(NO) → Mo(MeCp)(CO)(NO)* + CO. Somewhere on its path other bonds changed too, or an inhibitor was pushed up.", "r²SCAN+rVV10": 0.27, "rev-vdW-DF2": 0.51, "optB88-vdW": 0.1, "HSE06-D3(BJ)": 0.29, "ωB97M-V": -0.07}, {"member": "aniline", "note": "[C₆H₆N]* + Mo(MeCp)(CO)₂(NO) → [C₆H₆N]Mo(MeCp)(CO)(NO)* + CO, where the inhibitor's group is in square brackets.", "r²SCAN+rVV10": 1.5, "rev-vdW-DF2": 1.79, "optB88-vdW": 1.37, "HSE06-D3(BJ)": 1.56, "ωB97M-V": 1.09}]}]}